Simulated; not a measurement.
{"property": "nucleation of a metal on a surface: a small cluster, flat against heaped", "metal": "Sn", "atoms": 6, "substrate": "graphene", "series": ["Sn clusters on graphene, by the number of atoms", "Clusters of 6 atoms on graphene, by the metal", "Clusters of 6 Sn atoms, by the substrate"], "slab": "It's one free-standing layer. Its cell has 50 atoms.", "method": "Plane-wave PAW DFT, with a dipole correction, a 4×4 k-mesh and 0.05 eV of Gaussian smearing, from which the energies are extrapolated to none. r²SCAN+rVV10 (cutoff 450 eV) chose the structures. PBEsol (420 eV) and rev-vdW-DF2 (420 eV) relaxed those again wherever they give a value, with no wider search. Each of these has its own lattice constant. In the DFT code each final energy had a search for lower electronic states with collinear spins, which doesn't try every magnetic order. There is no spin–orbit, zero-point or thermal term, and no vibrations were calculated. The free atom is in each method's lowest state, which needn't be the real atom's.", "search": "The learned potentials PET-MAD-S v1.6.0 and PET-OMat-S v1.0.0 (with D3) and a third one relaxed 490 random, grown and altered starts, and any that split or came within 4.3 Å of its periodic image was dropped. r²SCAN+rVV10 at 450 eV on a 2×2 k-mesh shifted off Γ began to relax 20 of their low structures, and went on with 8, of which 3 had the full settings. A potential also chose some of the relaxations' steps, but every structure here ends on DFT's own forces (at most 0.06 eV/Å, or 0.08 in the other relaxed methods).", "definitions": "A cluster is heaped if an atom sits on top of others, or stands over 1.2 Å above one and clearly further from the slab, so an upright one counts. Any other is called flat, and can be tilted, puckered or even three-dimensional. Either may be a saddle. One under which a bond of the slab has parted counts apart, as reacted. Reactions, alloying and defects weren't searched for. But for their difference, the energies are of the lower of flat and heaped, and a positive binding is a gain.", "known_errors": "This method missed our own marks against measurements. In r²SCAN+rVV10, dimers' binding on metals had a median error of 47% (0.09 eV; always guessing the measured median gives 34%), too strong in 6 of 14, with the right sign in 10 of 11 changes over 0.1 eV. Lone atoms' binding, nearly all on metals, had a median error of 26% (0.53 eV; always guessing the measured median gives 15%), too strong in 21 of 26, with the right sign in 48 of 62 changes over 0.1 eV. Whether the flat cluster of six is the lower gave the observed wetting in 50 of 59 pairs, and wrongly said 'wets' in 9 and 'does not wet' in 0, while guessing that metals alone are wetted gets 50. No nitride, silica or passivated face was among these. A search of twice the effort from another seed, on 25 random pairs of this sort, ended over 0.1 eV lower for 8 of 129 structures and as much higher for 1 (by at most 1.2 eV, or 11% of that one's binding against free atoms). It found 6 forms that the first hadn't, and missed 3. With a denser mesh (and a metal one layer thicker) or a wider sheet, the binding per atom of 12 clusters of four against free atoms moved by at most 0.09 eV (2%). Heaped less flat moved by at most 0.11 eV (10% of its mean size), but for one case whose new search missed the lowest heap, by 2.0 eV.", "doubts": ["Some of these results are doubtful; see the notes after them."], "energies_eV": {"heaped less flat, for the whole cluster (positive if flat is lower)": {"r²SCAN+rVV10": -1.37, "PBEsol": -1.61, "rev-vdW-DF2": -1.24}, "binding per atom, against lone adatoms": {"r²SCAN+rVV10": 2.31, "PBEsol": 2.48, "rev-vdW-DF2": 2.26}, "binding of the last atom, against a lone adatom": {"r²SCAN+rVV10": 3.23, "PBEsol": 3.44, "rev-vdW-DF2": 3.08}, "binding per atom, against free atoms": {"r²SCAN+rVV10": 2.77, "PBEsol": 2.93, "rev-vdW-DF2": 2.75}, "binding against two clusters, of 4 and 2 atoms": {"r²SCAN+rVV10": 3.87, "PBEsol": 4.37, "rev-vdW-DF2": 3.61}, "binding against two clusters, of 3 and 3 atoms": {"r²SCAN+rVV10": 4.4, "PBEsol": 5.02, "rev-vdW-DF2": 4.25}}, "agreement_on_the_sign": {"heaped less flat, for the whole cluster (positive if flat is lower)": "all 3 methods agree", "binding per atom, against lone adatoms": "all 3 methods agree"}, "structures_in_r²SCAN+rVV10": {"surface_cell_ang": [[12.27, 0.0], [6.14, 10.63]], "flat": {"shape": "planar", "raised_atoms": 0, "distances_between_neighbours_ang": [2.72, 2.72, 2.87, 2.87, 2.9, 2.96, 2.96, 3.02, 3.02], "each_atom's_nearest_in_the_slab_ang": ["C 3.89", "C 3.59", "C 3.90", "C 3.81", "C 3.59", "C 3.81"], "heights_over_the_clean_slab's_highest_atom_but_H_ang": [3.76, 3.56, 3.76, 3.73, 3.56, 3.73], "largest_move_of_a_slab_atom_but_H_ang": 0.06, "bader_charge_e": 0.11, "atoms'_Hirshfeld_moments_muB": [0.0, 0.0, 0.0, 0.0, 0.0, 0.0], "moment_of_the_cell_muB": 0.0, "work_function_eV": 4.48, "binding_within_the_cluster_lifted_off_and_frozen_eV": 14.32, "binding_of_that_frozen_cluster_to_the_slab_eV": 0.95, "distance_to_its_periodic_image_ang": 5.0, "atoms_from_its_middle_ang": ["Sn 1.40 -0.40 0.08", "Sn 0.79 2.48 -0.12", "Sn -1.39 0.40 0.08", "Sn -2.02 3.05 0.05", "Sn -0.79 -2.48 -0.12", "Sn 2.02 -3.05 0.04"], "nearest_slab_atoms_ang": ["C 0.61 2.47 -3.71", "C -0.62 -2.49 -3.71", "C 1.84 1.77 -3.70", "C -1.85 -1.78 -3.70", "C 1.84 -2.49 -3.72", "C -1.85 2.47 -3.72", "C 0.61 3.89 -3.69", "C -1.85 3.89 -3.69", "C 1.84 -3.90 -3.69", "C -0.62 -3.90 -3.69", "C 1.84 0.35 -3.72", "C 0.61 -0.36 -3.74", "C -1.85 -0.36 -3.71", "C -0.62 0.35 -3.74", "C 0.61 -1.78 -3.74", "C -0.62 1.77 -3.74", "C 3.06 -1.78 -3.70"]}, "heaped": {"shape": "three-dimensional", "raised_atoms": 3, "distances_between_neighbours_ang": [2.88, 2.89, 2.89, 2.89, 2.89, 2.89, 2.89, 2.89, 3.3, 3.3, 3.32, 3.33, 3.38], "each_atom's_nearest_in_the_slab_ang": ["C 3.70", "C 3.70", "C 5.96", "C 3.54", "C 6.12", "C 5.92"], "heights_over_the_clean_slab's_highest_atom_but_H_ang": [3.6, 3.61, 5.89, 3.5, 5.97, 5.86], "largest_move_of_a_slab_atom_but_H_ang": 0.06, "bader_charge_e": 0.05, "atoms'_Hirshfeld_moments_muB": [0.0, 0.0, 0.0, 0.0, 0.0, 0.0], "moment_of_the_cell_muB": 0.0, "work_function_eV": 4.48, "binding_within_the_cluster_lifted_off_and_frozen_eV": 16.06, "binding_of_that_frozen_cluster_to_the_slab_eV": 0.57, "distance_to_its_periodic_image_ang": 9.0, "atoms_from_its_middle_ang": ["Sn 1.65 -1.22 -1.14", "Sn -1.67 -1.20 -1.13", "Sn -1.63 1.23 1.15", "Sn -0.01 1.15 -1.24", "Sn -0.01 -1.15 1.24", "Sn 1.67 1.20 1.12"], "nearest_slab_atoms_ang": ["C -0.02 1.35 -4.78", "C 1.20 -0.78 -4.78", "C -1.25 -0.78 -4.78", "C -0.02 -0.07 -4.79", "C 1.20 -2.20 -4.76", "C -1.25 -2.20 -4.76", "C 1.21 2.06 -4.76", "C -1.25 2.06 -4.76", "C 2.43 -0.07 -4.76", "C -2.48 -0.07 -4.76"]}}, "lone_adatom": {"binding_against_the_free_atom_eV": {"r²SCAN+rVV10": 0.46, "PBEsol": 0.45, "rev-vdW-DF2": 0.49}, "in_r²SCAN+rVV10": {"each_atom's_nearest_in_the_slab_ang": ["C 2.77, C 3.12, C 3.15, C 3.15"], "heights_over_the_clean_slab's_highest_atom_but_H_ang": [2.84], "largest_move_of_a_slab_atom_but_H_ang": 0.07, "bader_charge_e": 0.12, "atoms'_Hirshfeld_moments_muB": [1.6], "moment_of_the_cell_muB": 2.0, "work_function_eV": 4.05}}, "free_atom's_unpaired_electrons": {"r²SCAN+rVV10": 2.0, "PBEsol": 2.0, "rev-vdW-DF2": 2.0}, "clean_slab_in_r²SCAN+rVV10": {"work_function_eV": 4.27}, "other_runs": "Those of the lone adatom, the clean slab and the other references are in this pair's record of two atoms, and each smaller cluster's in its own.", "notes_on_the_results": {"doubts": ["The program questioned the state or energy of the free atom in PBEsol (fractionally_occupied_shell) and the free atom in rev-vdW-DF2 (fractionally_occupied_shell)."]}, "run_times": ["relaxations with a learned potential, and not DFT, 5 runs (56 atoms): 1 to 29 s each on one shared H100.", "search for a cluster's structures on the learned potential PET-MAD-S v1.6.0 (56 atoms): 289 s on 8 vCPUs (Intel Xeon).", "search for a cluster's structures on the learned potential PET-OMat-S v1.0.0 (56 atoms): 367 s on 8 vCPUs (AMD EPYC).", "r²SCAN+rVV10 points of a first look at a cluster, in the DFT code, 9 runs (56 atoms): 55 to 499 s each on 8 vCPUs (AMD EPYC, AMD EPYC 9755, Intel Xeon).", "r²SCAN+rVV10 points of a first look at a cluster (first steps chosen on PET-MAD-S v1.6.0, corrected to them), in the DFT code, 5 runs (56 atoms): 68 to 223 s each on 8 vCPUs (AMD EPYC, AMD EPYC 9755, Intel Xeon).", "r²SCAN+rVV10 points of a first look at a cluster (first steps chosen on PET-OMat-S v1.0.0, corrected to them), in the DFT code, 6 runs (56 atoms): 56 to 128 s each on 8 vCPUs (AMD EPYC, AMD EPYC 9755, Intel Xeon).", "r²SCAN+rVV10 points that relax a cluster, in the DFT code, 2 runs (56 atoms): 17 to 23 s each on 8 vCPUs (AMD EPYC, Intel Xeon).", "r²SCAN+rVV10 points that relax a cluster (first steps chosen on PET-OMat-S v1.0.0, corrected to them), in the DFT code, 3 runs (56 atoms): 34 to 115 s each on 8 vCPUs (AMD EPYC).", "r²SCAN+rVV10 points that relax a cluster, with the search for lower states, in the DFT code, 3 runs (56 atoms): 147 to 391 s each on 16 vCPUs (AMD EPYC, Intel Xeon, Intel Xeon Platinum 8488C).", "PBEsol points that relax a cluster, with the search for lower states, in the DFT code, 2 runs (56 atoms): 90 to 125 s each on 16 vCPUs (Intel Xeon 6975P-C).", "rev-vdW-DF2 points that relax a cluster, with the search for lower states, in the DFT code, 2 runs (56 atoms): 128 to 164 s each on 16 vCPUs (Intel Xeon, Intel Xeon 6975P-C).", "r²SCAN+rVV10 single points of a cluster lifted off its slab, with the search for lower states, in the DFT code, 2 runs (6 atoms): 83 to 92 s each on 8 vCPUs (AMD EPYC 9755)."]}